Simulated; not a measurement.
{"property": "nucleation of a metal on a surface: a small cluster, flat against heaped", "metal": "Re", "atoms": 3, "substrate": "Ti(0001)", "series": ["Re clusters on Ti(0001), by the number of atoms", "Clusters of 3 atoms on Ti(0001), by the metal", "Clusters of 3 Re atoms, by the substrate"], "slab": "The slab was cut from the bulk crystal, and its lowest 32 atoms are held. Its cell has 64 atoms.", "method": "Plane-wave PAW DFT, with a dipole correction, a 3×3 k-mesh and 0.15 eV of Gaussian smearing, from which the energies are extrapolated to none. PBEsol (cutoff 420 eV) chose the structures. r²SCAN+rVV10 (450 eV) and RPBE (420 eV) relaxed those again wherever they give a value, with no wider search. Each of these has its own lattice constant, with r²SCAN+rVV10's c/a. In the DFT code each final energy had a search for lower electronic states with collinear spins, which doesn't try every magnetic order. There is no spin–orbit, zero-point or thermal term, and no vibrations were calculated. The free atom is in each method's lowest state, which needn't be the real atom's.", "search": "The learned potentials PET-MAD-S v1.6.0 and PET-OMat-S v1.0.0 (with D3) relaxed 200 random, grown and altered starts, and any that split or came within 4.3 Å of its periodic image was dropped. PBEsol at 420 eV on a 2×2 k-mesh shifted off Γ began to relax 7 of their low structures, and went on with 4, of which 2 had the full settings. A potential also chose some of the relaxations' steps, but every structure here ends on DFT's own forces (at most 0.06 eV/Å, or 0.08 in the other relaxed methods).", "definitions": "A cluster is heaped if an atom sits on top of others, or stands over 1.2 Å above one and clearly further from the slab, so an upright one counts. Any other is called flat, and can be tilted, puckered or even three-dimensional. Either may be a saddle. One under which a bond of the slab has parted counts apart, as reacted. Reactions, alloying and defects weren't searched for. But for their difference, the energies are of the lower of flat and heaped, and a positive binding is a gain.", "known_errors": "This method missed our own marks against measurements. In r²SCAN+rVV10, dimers' binding on metals had a median error of 47% (0.09 eV; always guessing the measured median gives 34%), too strong in 6 of 14, with the right sign in 10 of 11 changes over 0.1 eV. Lone atoms' binding, nearly all on metals, had a median error of 26% (0.53 eV; always guessing the measured median gives 15%), too strong in 21 of 26, with the right sign in 48 of 62 changes over 0.1 eV. Whether the flat cluster of six is the lower gave the observed wetting in 50 of 59 pairs, and wrongly said 'wets' in 9 and 'does not wet' in 0, while guessing that metals alone are wetted gets 50. No nitride, silica or passivated face was among these. A search of twice the effort from another seed, on 25 random pairs of this sort, ended over 0.1 eV lower for 8 of 129 structures and as much higher for 1 (by at most 1.2 eV, or 11% of that one's binding against free atoms). It found 6 forms that the first hadn't, and missed 3. With a denser mesh (and a metal one layer thicker) or a wider sheet, the binding per atom of 12 clusters of four against free atoms moved by at most 0.09 eV (2%). Heaped less flat moved by at most 0.11 eV (10% of its mean size), but for one case whose new search missed the lowest heap, by 2.0 eV.", "doubts": ["Some of these results are doubtful; see the notes after them."], "energies_eV": {"binding per atom, against lone adatoms": {"PBEsol": 0.23, "r²SCAN+rVV10": 0.36, "RPBE": 0.19}, "binding of the last atom, against a lone adatom": {"PBEsol": 0.46, "r²SCAN+rVV10": 0.64, "RPBE": 0.41}, "energy per atom over the bulk metal": {"PBEsol": 1.09, "r²SCAN+rVV10": 1.39, "RPBE": 0.96}, "binding per atom, against free atoms": {"PBEsol": 7.7, "r²SCAN+rVV10": 6.57, "RPBE": 6.09}}, "agreement_on_the_sign": {"binding per atom, against lone adatoms": "all 3 methods agree"}, "forms_not_found": {"heaped": "The potentials' search gave no heaped structure, so DFT tried none."}, "structures_in_PBEsol": {"surface_cell_ang": [[11.6, 0.0], [5.8, 10.05]], "flat": {"shape": "a line", "raised_atoms": 0, "distances_between_neighbours_ang": [2.53, 2.54], "each_atom's_nearest_in_the_slab_ang": ["Ti 2.40, Ti 2.42, Ti 2.51", "Ti 2.43, Ti 2.56, Ti 2.58", "Ti 2.37, Ti 2.40, Ti 2.48"], "heights_over_the_clean_slab's_highest_atom_but_H_ang": [1.6, 1.69, 1.61], "largest_move_of_a_slab_atom_but_H_ang": 0.45, "atoms'_Hirshfeld_moments_muB": [0.0, 0.0, 0.0], "moment_of_the_cell_muB": 10.9, "work_function_eV": 4.42, "binding_within_the_cluster_lifted_off_and_frozen_eV": 5.81, "binding_of_that_frozen_cluster_to_the_slab_eV": 17.28, "distance_to_its_periodic_image_ang": 7.4, "atoms_from_its_middle_ang": ["Re -0.30 2.49 -0.04", "Re 0.25 0.02 0.06", "Re 0.05 -2.51 -0.02"], "nearest_slab_atoms_ang": ["Ti 1.09 -1.45 -1.86", "Ti -0.50 -3.95 -1.86", "Ti -0.61 1.09 -1.96", "Ti 0.97 3.64 -1.74", "Ti -1.75 -1.42 -1.34", "Ti -1.91 3.66 -1.56", "Ti 2.11 1.17 -1.31", "Ti 2.29 -3.83 -1.41"]}}, "lone_adatom": {"binding_against_the_free_atom_eV": {"PBEsol": 7.46, "r²SCAN+rVV10": 6.21, "RPBE": 5.89}, "in_PBEsol": {"each_atom's_nearest_in_the_slab_ang": ["Ti 2.32, Ti 2.32, Ti 2.50"], "heights_over_the_clean_slab's_highest_atom_but_H_ang": [1.53], "largest_move_of_a_slab_atom_but_H_ang": 0.33, "atoms'_Hirshfeld_moments_muB": [0.0], "moment_of_the_cell_muB": 13.1, "work_function_eV": 4.39}}, "free_atom's_unpaired_electrons": {"PBEsol": 5.0, "r²SCAN+rVV10": 5.0, "RPBE": 5.0}, "bulk_metal_cohesive_energy_eV": {"PBEsol": 8.79, "r²SCAN+rVV10": 7.96, "RPBE": 7.04}, "clean_slab_in_PBEsol": {"work_function_eV": 4.47}, "other_runs": "Those of the lone adatom, the clean slab and the other references are in this pair's record of two atoms, and each smaller cluster's in its own.", "notes_on_the_results": {"doubts": ["Under the lone adatom, the slab's own moment changed by -4 μB in PBEsol.", "Under the flat cluster of 2, the slab's own moment changed by -5 μB in PBEsol.", "Under the flat cluster, the slab's own moment changed by -6 μB in PBEsol.", "The program questioned the state or energy of the lone adatom in PBEsol (unconfirmed_state), the flat cluster of 2 in PBEsol (unconfirmed_state), the flat cluster in PBEsol (unconfirmed_state) and the clean slab in PBEsol (unconfirmed_state).", "The clean slab is magnetic in PBEsol, r²SCAN+rVV10 and RPBE, which may be an artefact, and the energies there include whatever of that magnetism the metal quenches."]}, "run_times": ["search for a cluster's structures on the learned potential PET-MAD-S v1.6.0 (67 atoms): 405 s on 8 vCPUs (AMD EPYC).", "search for a cluster's structures on the learned potential PET-OMat-S v1.0.0 (67 atoms): 366 s on 8 vCPUs (AMD EPYC).", "PBEsol points of a first look at a cluster (first steps chosen on PET-MAD-S v1.6.0, corrected to them), in the DFT code, 4 runs (67 atoms): 25 to 33 s each on one H100.", "PBEsol points of a first look at a cluster (first steps chosen on PET-OMat-S v1.0.0, corrected to them), in the DFT code, 3 runs (67 atoms): 21 to 23 s each on one H100.", "PBEsol points that relax a cluster (first steps chosen on PET-MAD-S v1.6.0, corrected to them), in the DFT code, 3 runs (67 atoms): 23 to 33 s each on one H100.", "PBEsol points that relax a cluster (first steps chosen on PET-OMat-S v1.0.0, corrected to them), in the DFT code (67 atoms): 31 s on one H100.", "PBEsol points that relax a cluster, with the search for lower states (first steps chosen on PET-MAD-S v1.6.0, corrected to them), in the DFT code (67 atoms): 77 s on one H100.", "PBEsol points that relax a cluster, with the search for lower states (first steps chosen on PET-OMat-S v1.0.0, corrected to them), in the DFT code (67 atoms): 107 s on one H100.", "r²SCAN+rVV10 points that relax a cluster, with the search for lower states (first steps chosen on PET-OMat-S v1.0.0, corrected to them), in the DFT code (67 atoms): 102 s on one H100.", "RPBE points that relax a cluster, with the search for lower states (first steps chosen on PET-OMat-S v1.0.0, corrected to them), in the DFT code (67 atoms): 52 s on one H100.", "PBEsol single points of a cluster lifted off its slab, with the search for lower states, in the DFT code (3 atoms): 14 s on one H100."]}